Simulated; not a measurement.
{"material": "Pnma Sb₂Se₃(100) on F-43m CdTe(110)", "family": "junctions of semiconductors and insulators", "design": {"substrate": "CdTe", "film": "Sb2Se3", "fit": 1}, "method": "One abrupt interface between two stoichiometric slabs in vacuum, at 0 K, with the film strained to the substrate. Indices are on the axes of each space group's standard setting. Each crystal was relaxed beforehand in r²SCAN+rVV10 in VASP. The learned potential PET-MAD ranked its faces and endings, and with D3 chose the arrangement, and but for magnetic metals and some other magnets set the film's thinning and inner displacements and each slab's far face, which DFT holds as they are. r²SCAN+rVV10 in our DFT code (PAW, 480 eV, dipole correction) relaxed up to 6 Å on each side of the interface, and the same atoms of each slab alone, for up to three pairs of endings. The values are those of the pair with the highest work of separation less the cost of its two cuts, which is the potential's less what the bare slabs gain in DFT. Band edges are those of the unstrained bulk crystals in HSE06, plus any spin–orbit shift from r²SCAN in VASP, lined up by the atoms' potentials in each slab's middle, and followed to the interface along any field there.", "check_against_measurements": {"summary": "The valence offsets were compared with published measurements on 103 pairs, whatever face was measured, and the conduction offsets on 40, many of them derived from measured gaps. They were 0.91 and 0.93 eV off (root mean square). Half of the valence offsets were within 0.38 eV, but 19 missed by over 1 eV, and the worst by 3.9 eV. Sorted afterwards, those with a face that is said to be made neutral by a partly filled plane, or with a warning of a field, did no better than predicting no change, and those with a gap of over 6 eV were about 1.2 eV off. The work and the dipole are unchecked. About a fifth of the library was added after this comparison: most of its magnets, ordered alloys and semimetals, every crystal of over 24 atoms, and those with Pr, Nd or a noble gas.", "properties": {"valence offset": {"bar": "missed, with a mean error in a change of 0.92 eV, against a bar of 0.35 and 1.76 for predicting no change", "least_change_taken_as_resolved": "0.95 eV"}, "conduction offset": {"bar": "missed, with a mean error in a change of 0.70 eV, against a bar of 0.35 and 1.42 for predicting no change", "least_change_taken_as_resolved": "0.95 eV"}}}, "known_limit": "Our DFT code often warns that a k-mesh, which is shifted off Γ, lacks the crystal's symmetry. For 107 bulk crystals with that warning, the HSE06 gaps were within 0.1 eV of VASP's. Its effect on the slabs is untested.", "warnings": ["Nothing tests how far the two crystals would react in time, or whether this interface could be grown. Other faces, endings or oxygen contents can give very different values."], "substrate": {"formula": "CdTe", "space_group": "F-43m", "lattice_lengths_A": [6.527, 6.527, 6.527], "face": "(110)", "cells_in_the_ending": 1, "outer_planes_before_relaxing": "CdTe, CdTe at 2.3 Å", "on_the_relaxed_bare_face": "each element's outermost atom lies at a depth of 0.0 Å for Te and 0.8 Å for Cd", "hse06_gap_eV": 1.29, "r2scan_rvv10_gap_without_spin_orbit_coupling_eV": 1.17, "spin_orbit_coupling_included": true, "bare_ionisation_energy_eV": 5.45, "bare_electron_affinity_eV": 4.16}, "film": {"formula": "Sb2Se3", "space_group": "Pnma", "lattice_lengths_A": [11.993, 3.991, 11.636], "face": "(100)", "cells_in_the_ending": 1, "outer_planes_before_relaxing": "Se, SbSe at 0.9 Å, SbSe at 2.0 Å, SbSe at 3.0 Å", "on_the_relaxed_bare_face": "each element's outermost atom lies at a depth of 0.0 Å for Se and 0.9 Å for Sb", "note": "The lattice lengths are the unstrained crystal's, and the bare levels the strained film's.", "hse06_gap_eV": 1.34, "r2scan_rvv10_gap_without_spin_orbit_coupling_eV": 1.12, "spin_orbit_coupling_included": true, "bare_ionisation_energy_eV": 5.48, "bare_electron_affinity_eV": 4.14}, "fit": "2 cells of Sb₂Se₃(100) on 3 of CdTe(110), with [010] along [1-1-2], in 90.4 Å² and 140 atoms; the film is strained by +0.1% and −2.8% in the plane and +1.8% along its normal", "values": {"valence_offset_eV": -0.21, "conduction_offset_eV": -0.16, "work_of_separation_J_per_m2": 0.19, "shortest_distance_across_A": 2.88, "interface_dipole_eV": -0.18, "alignment": "staggered (type II), with the lower conduction edge in Sb₂Se₃ and the higher valence edge in CdTe"}, "standard_errors": {}, "definitions": {"valence_offset_eV": "The film's valence edge less the substrate's.", "conduction_offset_eV": "The film's conduction edge less the substrate's.", "work_of_separation_J_per_m2": "The energy to part the interface into two relaxed slabs, with the film still strained.", "shortest_distance_across_A": "The shortest distance between an atom of the substrate and one of the film.", "interface_dipole_eV": "How far joining raises the film's levels against the substrate's, from where a common vacuum level puts them."}, "search": ["the learned potential PET-MAD, with D3's dispersion, relaxed 32 placings, and has a work of separation of 0.20 J/m² for this one", "CdTe ends, before relaxing and in one cell of its face, in CdTe, CdTe at 2.3 Å", "Sb₂Se₃ ends, before relaxing and in one cell of its face, in Se, SbSe at 0.9 Å, SbSe at 2.0 Å, SbSe at 3.0 Å"], "other_endings": [], "bonding": "shortest distance across 2.88 Å (Se–Cd, the film's atom first); contacts within 1.17 times their covalent radii and 0.7 Å of both atoms' shortest: Se–Cd 1.1 per nm² at 2.88 Å", "structure": {"cell_A": [[4.615, 6.527, 0.0], [-9.23, 6.527, 0.0], [0.0, 0.0, 60.48]], "symbols": "Cd Te Cd Te Cd Te Cd Te Cd Te Cd Te Cd Te Cd Te Cd Te Cd Te Cd Te Cd Te Cd Te Cd Te Cd Te Cd Te Cd Te Cd Te Cd Te Cd Te Cd Te Cd Te Cd Te Cd Te Cd Te Cd Te Cd Te Cd Te Cd Te Cd Te Se Sb Se Se Sb Sb Se Se Sb Se Se Sb Se Se Sb Sb Se Se Sb Se Se Sb Se Se Sb Sb Se Se Sb Se Se Sb Se Se Sb Sb Se Se Sb Se Se Sb Se Se Sb Sb Se Se Sb Se Se Sb Se Se Sb Sb Se Se Sb Se Se Sb Se Se Sb Sb Se Se Sb Se Se Sb Se Se Sb Sb Se Se Sb Se", "substrate_atoms": 60, "positions_from_the_learned_potential_A": [[-2.31, 10.26, 7.47], [-4.62, 11.57, 6.67], [-4.62, 6.46, 9.09], [-2.31, 8.11, 9.21], [-2.31, 9.79, 11.48], [-4.62, 11.42, 11.48], [-4.62, 13.05, 13.78], [-2.31, 8.16, 13.78], [-2.31, 9.79, 16.09], [-4.62, 11.42, 16.09], [-4.62, 6.53, 18.4], [-2.31, 8.16, 18.4], [-2.31, 9.79, 20.71], [-4.62, 11.42, 20.71], [-4.62, 6.53, 23.01], [-2.31, 8.16, 23.01], [-2.26, 9.78, 25.35], [-4.56, 11.45, 25.34], [-4.7, 6.91, 27.34], [-2.15, 8.08, 27.56], [2.3, 3.73, 7.47], [-0.0, 5.04, 6.67], [-4.62, 12.99, 9.09], [-6.93, 8.11, 9.21], [2.31, 3.26, 11.48], [0.0, 4.9, 11.48], [0.0, 6.53, 13.78], [-6.92, 8.16, 13.78], [2.31, 3.26, 16.09], [0.0, 4.9, 16.09], [0.0, 0.0, 18.4], [-6.92, 8.16, 18.4], [-6.92, 9.79, 20.71], [0.0, 4.9, 20.71], [0.0, 0.0, 23.01], [-6.92, 8.16, 23.01], [-6.83, 9.78, 25.31], [-0.01, 4.72, 25.16], [0.07, 0.5, 27.17], [-6.93, 8.51, 27.75], [-2.31, 3.73, 7.47], [-4.62, 5.04, 6.67], [-0.0, 6.46, 9.09], [2.3, 8.11, 9.21], [-2.31, 3.26, 11.48], [-4.62, 4.9, 11.48], [-4.62, 6.53, 13.78], [2.31, 8.16, 13.78], [-2.31, 3.26, 16.09], [-4.62, 4.9, 16.09], [0.0, 6.53, 18.4], [2.31, 8.16, 18.4], [-2.31, 3.26, 20.71], [-4.62, 4.9, 20.71], [0.0, 6.53, 23.01], [2.31, 8.16, 23.01], [-2.38, 3.15, 25.48], [-4.6, 4.92, 25.36], [0.21, 6.79, 26.92], [-2.31, 1.74, 27.93], [0.74, 5.17, 53.81], [3.25, 5.84, 52.91], [-0.58, 8.56, 52.95], [-5.47, 9.57, 51.71], [-0.71, 6.21, 51.7], [-2.58, 9.96, 50.76], [2.43, 6.43, 50.54], [-2.54, 7.5, 49.63], [-6.43, 10.22, 49.39], [-3.79, 10.82, 48.56], [-0.33, 5.93, 47.57], [-0.62, 8.58, 46.78], [3.17, 5.9, 46.58], [-3.35, 8.06, 45.63], [0.93, 5.04, 45.36], [-4.01, 10.99, 44.66], [0.25, 7.97, 44.39], [-6.27, 10.14, 43.46], [-2.47, 7.44, 43.25], [-2.75, 10.11, 42.46], [0.71, 5.21, 41.47], [3.29, 5.81, 40.68], [-0.48, 8.5, 40.48], [-5.51, 9.6, 39.53], [-0.55, 6.1, 39.26], [-2.54, 9.94, 38.56], [2.43, 6.42, 38.29], [-2.59, 7.53, 37.36], [-6.39, 10.22, 37.15], [-3.79, 10.82, 36.36], [-0.4, 5.88, 35.4], [-0.79, 8.6, 34.53], [3.11, 5.91, 34.39], [-3.37, 8.07, 33.39], [0.86, 5.1, 33.2], [-4.15, 11.07, 32.36], [0.28, 7.88, 32.25], [-6.36, 10.21, 31.09], [-2.54, 7.5, 30.97], [-2.84, 10.15, 30.23], [-1.56, 1.91, 53.81], [0.94, 2.58, 52.91], [-2.89, 5.3, 52.95], [-7.78, 6.31, 51.71], [-3.02, 2.95, 51.7], [-4.89, 6.7, 50.76], [0.12, 3.17, 50.54], [-4.85, 4.23, 49.63], [-8.73, 6.95, 49.39], [-6.1, 7.56, 48.56], [-2.64, 2.66, 47.57], [-2.93, 5.31, 46.78], [0.86, 2.64, 46.58], [-5.65, 4.79, 45.63], [-1.38, 1.78, 45.36], [-6.32, 7.73, 44.66], [-2.06, 4.71, 44.39], [-8.58, 6.87, 43.46], [-4.78, 4.18, 43.25], [-5.06, 6.85, 42.46], [-1.6, 1.95, 41.47], [0.98, 2.54, 40.68], [-2.79, 5.23, 40.48], [-7.82, 6.34, 39.53], [-2.86, 2.84, 39.26], [-4.85, 6.67, 38.56], [0.13, 3.16, 38.29], [-4.9, 4.27, 37.36], [-8.69, 6.96, 37.15], [-6.1, 7.56, 36.36], [-2.67, 2.68, 35.39], [-2.98, 5.29, 34.57], [0.87, 2.58, 34.31], [-5.66, 4.74, 33.39], [-1.55, 1.79, 33.17], [-6.69, 7.94, 32.41], [-2.08, 4.67, 32.19], [-8.73, 6.92, 31.06], [-4.77, 4.12, 31.05], [-4.99, 6.67, 30.19]], "relaxed_positions_A": [[-2.31, 10.26, 7.47], [-4.62, 11.57, 6.67], [-4.62, 6.46, 9.09], [-2.31, 8.11, 9.21], [-2.31, 9.79, 11.48], [-4.62, 11.42, 11.48], [-4.62, 13.05, 13.78], [-2.31, 8.16, 13.78], [-2.31, 9.79, 16.09], [-4.62, 11.42, 16.09], [-4.62, 6.53, 18.4], [-2.31, 8.16, 18.4], [-2.31, 9.79, 20.71], [-4.62, 11.42, 20.71], [-4.62, 6.53, 23.01], [-2.31, 8.16, 23.01], [-2.27, 9.78, 25.34], [-4.57, 11.44, 25.33], [-4.71, 6.9, 27.33], [-2.16, 8.07, 27.56], [2.3, 3.73, 7.47], [-0.0, 5.04, 6.67], [-4.62, 12.99, 9.09], [-6.93, 8.11, 9.21], [2.31, 3.26, 11.48], [0.0, 4.9, 11.48], [0.0, 6.53, 13.78], [-6.92, 8.16, 13.78], [2.31, 3.26, 16.09], [0.0, 4.9, 16.09], [0.0, 0.0, 18.4], [-6.92, 8.16, 18.4], [-6.92, 9.79, 20.71], [0.0, 4.9, 20.71], [0.0, 0.0, 23.01], [-6.92, 8.16, 23.01], [-6.85, 9.78, 25.3], [-0.01, 4.73, 25.17], [0.05, 0.5, 27.16], [-6.95, 8.5, 27.74], [-2.31, 3.73, 7.47], [-4.62, 5.04, 6.67], [-0.0, 6.46, 9.09], [2.3, 8.11, 9.21], [-2.31, 3.26, 11.48], [-4.62, 4.9, 11.48], [-4.62, 6.53, 13.78], [2.31, 8.16, 13.78], [-2.31, 3.26, 16.09], [-4.62, 4.9, 16.09], [0.0, 6.53, 18.4], [2.31, 8.16, 18.4], [-2.31, 3.26, 20.71], [-4.62, 4.9, 20.71], [0.0, 6.53, 23.01], [2.31, 8.16, 23.01], [-2.37, 3.15, 25.46], [-4.6, 4.9, 25.35], [0.21, 6.8, 26.94], [-2.31, 1.75, 27.93], [0.74, 5.17, 53.8], [3.24, 5.84, 52.89], [-0.59, 8.55, 52.93], [-5.48, 9.56, 51.69], [-0.72, 6.2, 51.68], [-2.59, 9.95, 50.74], [2.42, 6.42, 50.52], [-2.55, 7.49, 49.61], [-6.43, 10.21, 49.37], [-3.8, 10.82, 48.54], [-0.34, 5.92, 47.55], [-0.63, 8.57, 46.76], [3.16, 5.9, 46.56], [-3.35, 8.05, 45.62], [0.92, 5.03, 45.35], [-4.02, 10.99, 44.64], [0.24, 7.96, 44.37], [-6.28, 10.13, 43.44], [-2.48, 7.43, 43.24], [-2.76, 10.1, 42.44], [0.7, 5.2, 41.45], [3.28, 5.8, 40.67], [-0.49, 8.49, 40.46], [-5.52, 9.6, 39.52], [-0.56, 6.09, 39.24], [-2.55, 9.93, 38.55], [2.43, 6.42, 38.27], [-2.6, 7.52, 37.34], [-6.4, 10.22, 37.13], [-3.8, 10.82, 36.34], [-0.39, 5.87, 35.4], [-0.78, 8.6, 34.54], [3.11, 5.91, 34.4], [-3.37, 8.07, 33.39], [0.87, 5.1, 33.21], [-4.13, 11.06, 32.39], [0.28, 7.88, 32.26], [-6.36, 10.2, 31.11], [-2.55, 7.53, 30.97], [-2.85, 10.15, 30.23], [-1.57, 1.9, 53.8], [0.93, 2.57, 52.89], [-2.89, 5.29, 52.93], [-7.79, 6.3, 51.69], [-3.03, 2.94, 51.68], [-4.89, 6.69, 50.74], [0.11, 3.16, 50.52], [-4.86, 4.23, 49.61], [-8.74, 6.95, 49.37], [-6.11, 7.55, 48.54], [-2.65, 2.66, 47.55], [-2.93, 5.31, 46.76], [0.85, 2.63, 46.56], [-5.66, 4.79, 45.62], [-1.39, 1.77, 45.35], [-6.33, 7.72, 44.64], [-2.06, 4.7, 44.37], [-8.58, 6.87, 43.44], [-4.78, 4.17, 43.24], [-5.06, 6.84, 42.44], [-1.61, 1.94, 41.45], [0.98, 2.54, 40.67], [-2.79, 5.23, 40.46], [-7.83, 6.33, 39.52], [-2.87, 2.83, 39.24], [-4.86, 6.67, 38.55], [0.12, 3.15, 38.27], [-4.9, 4.26, 37.34], [-8.7, 6.95, 37.13], [-6.11, 7.55, 36.34], [-2.67, 2.67, 35.4], [-2.98, 5.29, 34.59], [0.87, 2.58, 34.32], [-5.66, 4.73, 33.4], [-1.54, 1.79, 33.18], [-6.68, 7.94, 32.42], [-2.1, 4.68, 32.21], [-8.71, 6.91, 31.06], [-4.77, 4.14, 31.05], [-4.99, 6.68, 30.19]], "largest_force_eV_per_A": 0.02}, "run_times": ["structure search with the learned potential PET-MAD and D3 (140 atoms): 176 s on 16 vCPUs (Intel Xeon).", "r²SCAN+rVV10 potentials and edges of a bulk crystal in our DFT code, 2 runs (2 to 20 atoms): 4 to 27 s each on 16 vCPUs (AMD EPYC).", "HSE06 band edges of a bulk crystal in our DFT code, 2 runs (2 to 20 atoms): 9 to 43 s each on 16 vCPUs (AMD EPYC).", "r²SCAN+rVV10 relaxation of a slab in our DFT code, 3 runs (60 to 140 atoms): 31 to 308 s each on 16 vCPUs (AMD EPYC).", "r²SCAN+rVV10 single point of a slab in our DFT code, 3 runs (60 to 140 atoms): 34 to 290 s each on 16 vCPUs (AMD EPYC)."]}